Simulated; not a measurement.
{"series": "Reactions of IrCp(CO) in the gas: oxidative addition", "what_changes": "the other molecule", "about": "These values are gathered from the members' own records, and the series may have further members that aren't given here. A pair of members is compared in the methods that have both. The methods disagree on it if two put it in opposite orders, each by more than any stated margin, and it's otherwise too close to tell if one is within that margin. Signs are counted likewise. A percentage is null where the mean size is within the margin. Agreement between methods doesn't show that they're right.", "quantities": [{"quantity": "the reaction's enthalpy at 298 K, in kJ/mol", "methods_and_checks": ["Single points in def2-TZVPD in PySCF, on ωB97X-D3(BJ) structures (or in a few cases ωB97X-V's) that the learned potential OrbMol-v2 proposed, with harmonic thermal terms. Each is one reaction of free molecules in the gas, which was listed by rule, and the pair may react faster in another way. Against measurements on small molecules, ωB97M-V missed three of our five marks. Its reaction enthalpies are off by 7 kJ/mol on average (8%) in 27 cases with no transition metal, which passed, and by 20 (24%) in 14 with one, which missed. Its 16 rates of abstraction are off threefold on average, which passed. Its 12 other rates are off twentyfold, and their changes between like cases by 106%, which missed. The worst are its only two of transition metals: Ti(NMe2)4 with NH3 is ten million times too slow, for no known reason, and Fe(CO)4 with H2, which changes spin, 20,000 times too fast. Its 20 activation energies are off by 7 kJ/mol (42%), which missed. In that order CCSD(T), which lacks that Ti case, is off by 6%, 16%, elevenfold, eightfold and 21%. Four more cases have no calculated rate. Nearly all the rates are of silanes and germanes, and none is of Mo, W, Ru, Rh or Ir, nor of an exchange between centres, a silylation, an addition to an oxo or a transfer of O."], "members": [{"member": "IrCp(CO) + CH3OH → IrH(CH3O)Cp(CO) (Cp is cyclopentadienyl, C5H5) (IrCp(CO) as a triplet)", "note": "Its own record has doubts.", "ωB97M-V": -133.7, "PW6B95-D3(BJ)": -128.7, "PBE0-D3(BJ)": -131.3, "r²SCAN-D4": -143.0}, {"member": "IrCp(CO) + CH4 → IrH(CH3)Cp(CO) (Cp is cyclopentadienyl, C5H5) (IrCp(CO) as a triplet)", "note": "Its own record has doubts.", "ωB97M-V": -158.9, "PW6B95-D3(BJ)": -148.2, "PBE0-D3(BJ)": -158.0, "r²SCAN-D4": -154.1}, {"member": "IrCp(CO) + Cl2 → IrCpCl2(CO) (Cp is cyclopentadienyl, C5H5) (IrCp(CO) as a triplet)", "note": "Its own record has doubts.", "ωB97M-V": -402.3, "PW6B95-D3(BJ)": -394.4, "PBE0-D3(BJ)": -396.0, "r²SCAN-D4": -397.5}, {"member": "IrCp(CO) + GeH4 → IrH(GeH3)Cp(CO) (Cp is cyclopentadienyl, C5H5) (IrCp(CO) as a triplet)", "note": "Its own record has doubts.", "ωB97M-V": -289.4, "PW6B95-D3(BJ)": -281.4, "PBE0-D3(BJ)": -291.1, "r²SCAN-D4": -282.2}, {"member": "IrCp(CO) + H2 → IrH2Cp(CO) (Cp is cyclopentadienyl, C5H5) (IrCp(CO) as a triplet)", "note": "Its own record has doubts.", "ωB97M-V": -249.2, "PW6B95-D3(BJ)": -237.2, "PBE0-D3(BJ)": -247.8, "r²SCAN-D4": -240.6}, {"member": "IrCp(CO) + H2O → IrHCp(OH)(CO) (Cp is cyclopentadienyl, C5H5) (IrCp(CO) as a triplet)", "note": "Its own record has doubts.", "ωB97M-V": -125.8, "PW6B95-D3(BJ)": -119.4, "PBE0-D3(BJ)": -120.9, "r²SCAN-D4": -129.5}, {"member": "IrCp(CO) + HBr → IrHCpBr(CO) (Cp is cyclopentadienyl, C5H5) (IrCp(CO) as a triplet)", "note": "Its own record has doubts.", "ωB97M-V": -262.2, "PW6B95-D3(BJ)": -255.8, "PBE0-D3(BJ)": -260.2, "r²SCAN-D4": -254.6}, {"member": "IrCp(CO) + HCl → IrHCpCl(CO) (Cp is cyclopentadienyl, C5H5) (IrCp(CO) as a triplet)", "note": "Its own record has doubts.", "ωB97M-V": -234.9, "PW6B95-D3(BJ)": -228.5, "PBE0-D3(BJ)": -232.3, "r²SCAN-D4": -230.3}, {"member": "IrCp(CO) + HI → IrHCpI(CO) (Cp is cyclopentadienyl, C5H5) (IrCp(CO) as a triplet)", "note": "Its own record has doubts.", "ωB97M-V": -285.7, "PW6B95-D3(BJ)": -280.5, "PBE0-D3(BJ)": -286.0, "r²SCAN-D4": -276.9}, {"member": "IrCp(CO) + N2H4 → Ir(NH2)2Cp(CO) (Cp is cyclopentadienyl, C5H5) (IrCp(CO) as a triplet)", "note": "Its own record has doubts.", "ωB97M-V": -207.0, "PW6B95-D3(BJ)": -203.5, "PBE0-D3(BJ)": -204.1, "r²SCAN-D4": -221.0}, {"member": "IrCp(CO) + NH3 → IrH(NH2)Cp(CO) (Cp is cyclopentadienyl, C5H5) (IrCp(CO) as a triplet)", "note": "Its own record has doubts.", "ωB97M-V": -130.8, "PW6B95-D3(BJ)": -124.1, "PBE0-D3(BJ)": -130.2, "r²SCAN-D4": -133.8}, {"member": "IrCp(CO) + Si2H6 → Ir(SiH3)2Cp(CO) (Cp is cyclopentadienyl, C5H5) (IrCp(CO) as a triplet)", "note": "Its own record has doubts.", "ωB97M-V": -351.2, "PW6B95-D3(BJ)": -339.2, "PBE0-D3(BJ)": -344.9, "r²SCAN-D4": -335.6}, {"member": "IrCp(CO) + SiH2Cl2 → Ir(SiH2Cl)CpCl(CO) (Cp is cyclopentadienyl, C5H5) (IrCp(CO) as a triplet)", "note": "Its own record has doubts.", "ωB97M-V": -217.2, "PW6B95-D3(BJ)": -212.6, "PBE0-D3(BJ)": -218.1, "r²SCAN-D4": -206.5}, {"member": "IrCp(CO) + SiH2Cl2 → IrH(SiHCl2)Cp(CO) (Cp is cyclopentadienyl, C5H5) (IrCp(CO) as a triplet)", "note": "Its own record has doubts.", "ωB97M-V": -324.0, "PW6B95-D3(BJ)": -314.1, "PBE0-D3(BJ)": -325.5, "r²SCAN-D4": -315.7}, {"member": "IrCp(CO) + SiH4 → IrH(SiH3)Cp(CO) (Cp is cyclopentadienyl, C5H5) (IrCp(CO) as a triplet)", "note": "Its own record has doubts.", "ωB97M-V": -292.0, "PW6B95-D3(BJ)": -283.1, "PBE0-D3(BJ)": -294.8, "r²SCAN-D4": -286.5}, {"member": "IrCp(CO) + SiHCl3 → IrH(SiCl3)Cp(CO) (Cp is cyclopentadienyl, C5H5) (IrCp(CO) as a triplet)", "note": "Its own record has doubts.", "ωB97M-V": -330.1, "PW6B95-D3(BJ)": -318.8, "PBE0-D3(BJ)": -329.9, "r²SCAN-D4": -318.6}], "agreement": {"margin": 4.0, "all methods": {"on_each_member's_sign": {"agree": 16, "disagree": 0}, "on_each_pair's_order": {"agree": 114, "disagree": 1, "too_close_to_tell": 5}}, "PW6B95-D3(BJ) against ωB97M-V": {"on_each_member's_sign": {"agree": 16, "disagree": 0}, "on_each_pair's_order": {"agree": 116, "disagree": 0, "too_close_to_tell": 4}, "mean_difference": 7.81, "mean_absolute_difference_as_percent_of_the_mean_size": 3.1, "mean_absolute_difference_in_changes_between_members_as_percent_of_their_mean_size": 3.3}, "PBE0-D3(BJ) against ωB97M-V": {"on_each_member's_sign": {"agree": 16, "disagree": 0}, "on_each_pair's_order": {"agree": 117, "disagree": 0, "too_close_to_tell": 3}, "mean_difference": 1.46, "mean_absolute_difference_as_percent_of_the_mean_size": 0.9, "mean_absolute_difference_in_changes_between_members_as_percent_of_their_mean_size": 3.2}, "r²SCAN-D4 against ωB97M-V": {"on_each_member's_sign": {"agree": 16, "disagree": 0}, "on_each_pair's_order": {"agree": 115, "disagree": 1, "too_close_to_tell": 4}, "mean_difference": 4.25, "mean_absolute_difference_as_percent_of_the_mean_size": 3.2, "mean_absolute_difference_in_changes_between_members_as_percent_of_their_mean_size": 8.8}}}, {"quantity": "the enthalpy of the fastest path's highest saddle over the free reactants at 298 K, in kJ/mol", "methods_and_checks": ["Single points in def2-TZVPD in PySCF, on ωB97X-D3(BJ) structures (or in a few cases ωB97X-V's) that the learned potential OrbMol-v2 proposed, with harmonic thermal terms. Each is one reaction of free molecules in the gas, which was listed by rule, and the pair may react faster in another way. Against measurements on small molecules, ωB97M-V missed three of our five marks. Its reaction enthalpies are off by 7 kJ/mol on average (8%) in 27 cases with no transition metal, which passed, and by 20 (24%) in 14 with one, which missed. Its 16 rates of abstraction are off threefold on average, which passed. Its 12 other rates are off twentyfold, and their changes between like cases by 106%, which missed. The worst are its only two of transition metals: Ti(NMe2)4 with NH3 is ten million times too slow, for no known reason, and Fe(CO)4 with H2, which changes spin, 20,000 times too fast. Its 20 activation energies are off by 7 kJ/mol (42%), which missed. In that order CCSD(T), which lacks that Ti case, is off by 6%, 16%, elevenfold, eightfold and 21%. Four more cases have no calculated rate. Nearly all the rates are of silanes and germanes, and none is of Mo, W, Ru, Rh or Ir, nor of an exchange between centres, a silylation, an addition to an oxo or a transfer of O."], "members": [{"member": "IrCp(CO) + H2O → IrHCp(OH)(CO) (Cp is cyclopentadienyl, C5H5) (IrCp(CO) as a triplet)", "note": "Its own record has doubts.", "ωB97M-V": -27.0, "PW6B95-D3(BJ)": -27.5, "PBE0-D3(BJ)": -31.8, "r²SCAN-D4": -41.4}, {"member": "IrCp(CO) + NH3 → IrH(NH2)Cp(CO) (Cp is cyclopentadienyl, C5H5) (IrCp(CO) as a triplet)", "note": "Its own record has doubts.", "ωB97M-V": -45.1, "PW6B95-D3(BJ)": -43.4, "PBE0-D3(BJ)": -51.9, "r²SCAN-D4": -52.8}], "agreement": {"margin": 4.0, "all methods": {"on_each_member's_sign": {"agree": 2, "disagree": 0}, "on_each_pair's_order": {"agree": 1, "disagree": 0}}, "PW6B95-D3(BJ) against ωB97M-V": {"on_each_member's_sign": {"agree": 2, "disagree": 0}, "on_each_pair's_order": {"agree": 1, "disagree": 0}, "mean_difference": 0.6, "mean_absolute_difference_as_percent_of_the_mean_size": 3.1, "mean_absolute_difference_in_changes_between_members_as_percent_of_their_mean_size": 12.2}, "PBE0-D3(BJ) against ωB97M-V": {"on_each_member's_sign": {"agree": 2, "disagree": 0}, "on_each_pair's_order": {"agree": 1, "disagree": 0}, "mean_difference": -5.8, "mean_absolute_difference_as_percent_of_the_mean_size": 16.1, "mean_absolute_difference_in_changes_between_members_as_percent_of_their_mean_size": 11.0}, "r²SCAN-D4 against ωB97M-V": {"on_each_member's_sign": {"agree": 2, "disagree": 0}, "on_each_pair's_order": {"agree": 1, "disagree": 0}, "mean_difference": -11.0, "mean_absolute_difference_as_percent_of_the_mean_size": 30.7, "mean_absolute_difference_in_changes_between_members_as_percent_of_their_mean_size": 37.0}}}]}